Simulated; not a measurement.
{"series": "Pairs of Ta on a site of Hf with a defect on a site of O in polar Hf0.5Zr0.5O2 with its cations ordered, at the charge -2", "what_changes": "the partner", "about": "These values are gathered from the members' own records, and the series may have further members that aren't given here. A pair of members is compared in the methods that have both. The methods disagree on it if two put it in opposite orders, each by more than any stated margin, and it's otherwise too close to tell if one is within that margin. Signs are counted likewise. A percentage is null where the mean size is within the margin. Agreement between methods doesn't show that they're right.", "quantities": [{"quantity": "the relaxation volume with the Fermi level tied to the valence band's edge, in Å³", "methods_and_checks": ["Plane-wave PAW DFT, from supercells' stresses, with each method on its own lattice. Against measurements, and as a share of their mean size, HSE06 missed the volumes of 12 dopants in Si, Ge, GaAs and diamond by 20% on average, the pressure shifts of 16 levels in Si, Ge, GaAs and InP by 19%, and the traceless dipoles of 6 defects in Si and diamond by 26%, with every clear sign right. Most of those levels' shifts are largely the band's own. No other host was checked, and so no oxide or nitride."], "members": [{"member": "F on a site of O", "HSE06": 3.6, "DD-r²SCAN": 3.7, "r²SCAN": 3.7}, {"member": "N on a site of O", "HSE06": 5.0, "DD-r²SCAN": 5.4, "r²SCAN": 5.5}], "agreement": {"margin": 0.7, "all methods": {"on_each_member's_sign": {"agree": 2, "disagree": 0}, "on_each_pair's_order": {"agree": 1, "disagree": 0}}, "DD-r²SCAN against HSE06": {"on_each_member's_sign": {"agree": 2, "disagree": 0}, "on_each_pair's_order": {"agree": 1, "disagree": 0}, "mean_difference": 0.25, "mean_absolute_difference_as_percent_of_the_mean_size": 5.8, "mean_absolute_difference_in_changes_between_members_as_percent_of_their_mean_size": 21.4}, "r²SCAN against HSE06": {"on_each_member's_sign": {"agree": 2, "disagree": 0}, "on_each_pair's_order": {"agree": 1, "disagree": 0}, "mean_difference": 0.3, "mean_absolute_difference_as_percent_of_the_mean_size": 7.0, "mean_absolute_difference_in_changes_between_members_as_percent_of_their_mean_size": 28.6}}}]}